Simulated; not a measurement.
{"title": "Native point defects in Ru2Si", "crystal": {"formula": "Ru2Si", "structure": "space group Pnma", "space group": "Pnma (62)", "r²SCAN conventional cell's edges in Å, and its angles": [5.265, 4.005, 7.392, 90.0, 90.0, 90.0]}, "method": "Plane-wave PAW DFT in our DFT code, in a periodic cell of 96 sites, at the perfect crystal's lattice at 0 K, with no spin–orbit coupling or zero-point energy. The learned potential PET-MAD proposed the starting structures, and gives none of the values. Structures and vibrations are r²SCAN's, without spin, with 0.25 eV of Gaussian smearing and k-points about 0.24 Å⁻¹ apart. Energies are single points on an interpolated mesh that is three times as fine, extrapolated from 0.15 eV of smearing to none, each with a search for lower electronic and magnetic states at 0.39 Å⁻¹. PBEsol and RPBE take those structures, scaled to their own volumes of the crystal. The smooth cutoff's middle is 450 eV in r²SCAN and 360 eV in the others. Each energy is corrected to zero pressure, by r²SCAN's stress and bulk modulus. The vibrations of 3 higher forms were run separately, in 32 minutes on an H100, and aren't among its listed runs.", "lab_check": "This method missed its lab check. The main method differed from the measured values of 12 energies of vacancies' formation and migration by 12% on average; 5 elements' activation energies of self-diffusion by 3% on average; 5 elements' diffusion coefficients at high temperatures by a factor of 6.9 on average (all too low); 7 tracers' activation energies in compounds by 27% on average (5 too high); and 4 tracers' diffusion coefficients in compounds by a factor of 110 on average (all too low). Those are in Al, Co, Cu, Mo, MoSi2, Ni2Si, Ni3Al, NiAl, TiAl and W, and we found no firm value for Ru, Rh or Ir. Only the compounds' tracers were outside our limits. Compounds were taken as exactly stoichiometric, though a slight excess of one element can move their energies by more than these misses.", "our_tests": "In r²SCAN, in five or six crystals of high symmetry, cells of over twice the size moved 24 single defects' formation energies by 2% on average (0.13 eV at most), and 10 vacancies' barriers by 2% (0.08 eV). One of those cells' 9 searches for an interstitial missed its lowest form, by 0.2 eV. Denser k-points moved such energies by under 1% on average, and prefactors by up to threefold. A second search, on another potential, repeated 20 of 20 defects' barriers, and VASP's single points differed on 13 by under 1% on average (0.04 eV at most). A search can still miss a lower form or route. ", "about": "Defects are dilute and in equilibrium, which a real film may be far from at 400 °C or less. All methods take their entropies from r²SCAN's classical harmonic vibrations, with any under 1.0 THz raised to that, and with an even thermal expansion to first order. Electrons' and spins' entropies are left out. A compound's formation energies are effective ones: the slope of the Arrhenius plot of a defect's number at 300 °C, at a fixed composition, which is about zero for the defect that holds an excess. An excess of either element is held in solution, though a real crystal may shed it as another phase. Lengths are in Å, volumes in Å³, charges in e and moments in μB. Bader charges are rough, and are left out where the program found their basins unstable.", "search": "Each unlike site's vacancy or antisite was shaken, and an extra atom was tried in the holes and as dumbbells. DFT relaxed the lowest few of each. A compound's vacancy may fall lower by taking in an atom of the other element, which isn't sought here.", "supercell": [[0.0, -8.0107, 7.3918], [0.0, 8.0107, 7.3918], [-10.5297, 0.0, 7.3918]], "perfect crystal, in r²SCAN": {"Si": {"mean Bader charge": 0.75, "mean Bader volume": 9.7}, "Ru": {"mean Bader charge": -0.37, "mean Bader volume": 14.6}}, "sets of far-apart defects that keep the composition, eV": {"the vacancies of one formula unit": {"r²SCAN": 5.77, "PBEsol": 6.23, "RPBE": 5.36}, "one antisite of each kind": {"r²SCAN": 2.12, "PBEsol": 2.07, "RPBE": 2.0}, "Ru's vacancy and interstitial": {"r²SCAN": 5.75, "PBEsol": 6.1, "RPBE": 5.37}, "Si's vacancy and interstitial": {"r²SCAN": 5.77, "PBEsol": 6.06, "RPBE": 5.41}}, "defects": [{"defect": "Ru vacancy", "stoichiometric": {"effective formation energy, eV": {"r²SCAN": 1.48, "PBEsol": 1.65, "RPBE": 1.38}, "log10 of its share of the sites at 400 °C": {"r²SCAN": -10.6, "PBEsol": -11.9, "RPBE": -9.9}}, "0.2 at.% more Ru": {"effective formation energy, eV": {"r²SCAN": 1.84, "PBEsol": 1.99, "RPBE": 1.72}, "log10 of its share of the sites at 400 °C": {"r²SCAN": -12.2, "PBEsol": -13.4, "RPBE": -11.3}}, "0.2 at.% more Si": {"effective formation energy, eV": {"r²SCAN": 1.13, "PBEsol": 1.3, "RPBE": 1.05}, "log10 of its share of the sites at 400 °C": {"r²SCAN": -9.0, "PBEsol": -10.3, "RPBE": -8.4}}, "r²SCAN relaxation volume": -4.4, "in r²SCAN": {"parts": [{"part": "Ru vacancy", "site's multiplicity and symmetry": "4, .m.", "neighbours": {"Si": "1 at 2.28, 2 at 2.34, 1 at 2.42, 1 at 3.00", "Ru": "1 at 2.61, 3 at 2.68, 2 at 2.75, 2 at 2.90"}, "neighbours in the perfect cell": {"Si": "2 at 2.44, 1 at 2.47, 1 at 2.50, 1 at 2.82", "Ru": "1 at 2.73, 3 at 2.76, 4 at 2.83"}, "neighbours' mean Bader charges": {"Si": 0.72, "Ru": -0.39}}]}, "structure": {"elements, in order": "Si32Ru63", "positions": [[-1.2522, -3.0041, 10.3181], [-4.0814, -1.0682, 11.7954], [-3.7227, -3.004, 8.198], [-1.603, -0.9804, 14.0866], [-1.0372, 1.0139, 10.3646], [-4.2188, 2.9907, 11.8143], [-3.6746, 0.9988, 8.1181], [-1.5966, -4.9871, 6.6849], [-1.0373, 0.989, 2.973], [-4.0813, -4.9394, 11.7948], [-3.6745, 1.0043, 15.51], [-1.6032, 2.9832, 6.6955], [-1.0674, 5.0067, 10.3441], [-4.2186, -0.9877, 4.4227], [-3.6599, 5.0068, 8.0897], [-1.596, -1.0208, 6.6844], [-6.3044, 5.0069, 10.3143], [-9.4558, -1.0015, 19.1954], [-8.9484, -3.0042, 15.4979], [-6.8357, -1.0133, 6.6623], [-6.2986, 0.9933, 10.3904], [-9.4555, 3.0041, 11.8035], [-8.9687, 1.0035, 8.1132], [-6.8358, 3.0162, 14.0541], [-6.2991, 1.0096, 17.7821], [-9.5064, -5.0135, 11.8061], [-8.968, 0.999, 15.5046], [-6.8163, -5.0465, 14.0599], [-6.4947, -3.004, 10.3193], [-9.5062, -0.9948, 11.8061], [-8.973, 5.0068, 15.4838], [-6.8164, -0.9615, 14.0599], [-5.19, -1.0831, 9.5849], [-0.0806, 5.0069, 5.2157], [-2.5571, -1.0669, 9.0173], [-2.7106, -3.004, 13.1686], [-1.6909, -0.9814, 11.5967], [-0.8581, -3.0041, 7.8759], [-4.3758, -1.0073, 14.2761], [-5.1802, 3.0039, 9.5057], [-0.0679, 1.0071, 12.6646], [-2.5599, 3.009, 8.9687], [-2.7008, 1.0154, 13.2166], [-3.5062, 0.9788, 10.6009], [-1.7575, 3.0098, 11.5737], [-0.8973, 0.9654, 7.8938], [-4.3812, 3.0041, 14.3239], [-5.1905, -4.9252, 9.5845], [-0.0673, 0.9953, 5.2728], [-2.5575, -4.9404, 9.0185], [-2.7007, 0.9873, 5.8249], [-3.5063, -6.9865, 10.6012], [-1.6905, 2.9839, 4.2054], [-0.898, -6.9732, 7.894], [-4.3755, 3.0104, 6.8838], [-5.1803, -1.0009, 16.8977], [-0.0897, -3.0042, 5.2733], [-2.5598, 7.0048, 8.9687], [-2.7248, -3.0039, 5.8421], [-3.5201, 5.0069, 10.6128], [-1.7575, -1.0071, 4.1818], [-0.8985, 5.0068, 7.8271], [-4.3812, -1.0012, 6.9321], [-10.4477, -1.027, 16.9178], [-5.3457, 5.0069, 12.6508], [-7.8123, -1.004, 16.3389], [-7.9853, 5.007, 13.2023], [-8.7405, -3.0041, 17.9848], [-6.9986, 7.006, 11.5616], [-6.1204, -3.004, 15.1899], [-9.6826, 7.0167, 14.2895], [-10.4478, -4.9812, 16.9178], [-5.3238, 0.979, 12.6657], [-7.8124, 3.0064, 8.9469], [-7.9635, 1.0249, 13.2231], [-8.7712, 1.0029, 10.6], [-6.9983, 3.0078, 11.5614], [-6.1262, 0.953, 7.9248], [-9.6826, 2.9969, 14.2893], [-10.4625, 3.0055, 16.8979], [-5.3238, 1.0241, 5.2737], [-7.8417, 3.0198, 16.3485], [-7.9637, -7.0328, 13.2234], [-8.7717, 0.9996, 17.9918], [-7.0756, -5.0225, 11.5899], [-6.1263, 1.0498, 15.3164], [-9.6512, -5.0094, 14.2892], [-10.4625, -1.0027, 9.5062], [-5.313, -3.0038, 12.4932], [-7.8413, -1.0172, 8.9569], [-7.9623, -3.004, 13.204], [-8.8601, -3.004, 10.5985], [-7.0754, -0.9853, 11.5899], [-6.144, -3.0039, 7.8627], [-9.6509, -0.9988, 14.2893]]}}, {"defect": "Ru vacancy", "stoichiometric": {"effective formation energy, eV": {"r²SCAN": 1.67, "PBEsol": 1.86, "RPBE": 1.56}, "log10 of its share of the sites at 400 °C": {"r²SCAN": -11.8, "PBEsol": -13.2, "RPBE": -10.9}}, "0.2 at.% more Ru": {"effective formation energy, eV": {"r²SCAN": 2.03, "PBEsol": 2.21, "RPBE": 1.9}, "log10 of its share of the sites at 400 °C": {"r²SCAN": -13.4, "PBEsol": -14.7, "RPBE": -12.4}}, "0.2 at.% more Si": {"effective formation energy, eV": {"r²SCAN": 1.32, "PBEsol": 1.52, "RPBE": 1.23}, "log10 of its share of the sites at 400 °C": {"r²SCAN": -10.2, "PBEsol": -11.6, "RPBE": -9.5}}, "r²SCAN relaxation volume": -3.3, "in r²SCAN": {"parts": [{"part": "Ru vacancy", "site's multiplicity and symmetry": "4, .m.", "neighbours": {"Si": "2 at 2.42, 1 at 2.54, 2 at 2.90", "Ru": "1 at 2.61, 1 at 2.64, 2 at 2.75, 1 at 2.77, 1 at 2.78, 2 at 2.80"}, "neighbours in the perfect cell": {"Si": "2 at 2.45, 1 at 2.49, 2 at 2.87", "Ru": "2 at 2.69, 1 at 2.73, 3 at 2.76, 2 at 2.83"}, "neighbours' mean Bader charges": {"Si": 0.68, "Ru": -0.41}}]}}, {"defect": "Si vacancy", "stoichiometric": {"effective formation energy, eV": {"r²SCAN": 2.81, "PBEsol": 2.93, "RPBE": 2.6}, "log10 of its share of the sites at 400 °C": {"r²SCAN": -19.4, "PBEsol": -20.3, "RPBE": -17.8}}, "0.2 at.% more Ru": {"effective formation energy, eV": {"r²SCAN": 2.1, "PBEsol": 2.24, "RPBE": 1.93}, "log10 of its share of the sites at 400 °C": {"r²SCAN": -16.2, "PBEsol": -17.2, "RPBE": -14.9}}, "0.2 at.% more Si": {"effective formation energy, eV": {"r²SCAN": 3.52, "PBEsol": 3.62, "RPBE": 3.27}, "log10 of its share of the sites at 400 °C": {"r²SCAN": -22.6, "PBEsol": -23.4, "RPBE": -20.8}}, "r²SCAN relaxation volume": -5.5, "in r²SCAN": {"parts": [{"part": "Si vacancy", "neighbours": {"Ru": "2 at 2.30, 1 at 2.39, 3 at 2.41, 1 at 2.46, 1 at 2.84, 2 at 2.87"}, "neighbours in the perfect cell": {"Ru": "4 at 2.44, 1 at 2.47, 2 at 2.49, 1 at 2.82, 2 at 2.87"}, "neighbours' mean Bader charges": {"Ru": -0.27}}]}, "structure": {"elements, in order": "Si31Ru64", "positions": [[-4.1853, -0.9986, 11.8149], [-3.6659, -3.0041, 8.1396], [-1.5735, -1.003, 14.0519], [-1.0722, 1.0105, 10.3647], [-4.2146, 3.0007, 11.8093], [-3.6819, 1.0212, 8.0941], [-1.5786, -5.0063, 6.6573], [-1.0723, 0.992, 2.9729], [-4.1854, -5.0096, 11.8149], [-3.6819, 0.9814, 15.486], [-1.5735, 3.0056, 6.6599], [-1.0396, 5.0067, 10.3755], [-4.2146, -0.9981, 4.4176], [-3.7092, 5.0067, 8.1436], [-1.5786, -1.0019, 6.6573], [-6.3165, 5.0066, 10.3643], [-9.5009, -1.0296, 19.1818], [-9.0366, -3.0041, 15.5536], [-6.8365, -1.0057, 6.6671], [-6.3245, 0.9942, 10.3663], [-9.5009, 3.0324, 11.7903], [-8.9548, 0.9942, 8.1118], [-6.8365, 3.0083, 14.059], [-6.3246, 1.0084, 17.7581], [-9.4782, -5.0041, 11.8211], [-8.955, 1.0084, 15.5036], [-6.838, -5.0101, 14.0668], [-6.3335, -3.004, 10.3539], [-9.4782, -1.004, 11.8211], [-8.943, 5.0066, 15.5237], [-6.8379, -0.998, 14.0668], [-5.1751, -1.0083, 9.5242], [-0.1273, 5.0071, 5.2494], [-2.5469, -0.9941, 8.9557], [-2.715, -3.0041, 13.2161], [-3.4356, -3.0041, 10.6245], [-1.6918, -1.1037, 11.4865], [-0.9339, -3.0041, 7.9518], [-4.3874, -1.0161, 14.2959], [-5.1949, 2.9966, 9.52], [-0.0741, 0.9871, 12.6496], [-2.5511, 3.0163, 8.9572], [-2.6904, 0.9591, 13.1902], [-3.507, 1.0001, 10.5901], [-1.7547, 3.0036, 11.5736], [-0.8721, 0.9882, 7.8884], [-4.3737, 2.9915, 14.298], [-5.1751, -4.9998, 9.5242], [-0.0742, 1.0155, 5.2577], [-2.547, -5.0141, 8.9556], [-2.6905, 1.0434, 5.7984], [-3.5071, -7.0082, 10.5901], [-1.6919, 3.1062, 4.0946], [-0.8719, -6.9963, 7.8884], [-4.3875, 3.0187, 6.9041], [-5.1949, -0.994, 16.9118], [-0.0928, -3.0041, 5.3086], [-2.5511, 6.9971, 8.9572], [-2.7207, -3.0041, 5.8338], [-3.5075, 5.0067, 10.6148], [-1.7548, -1.001, 4.1819], [-0.8549, 5.0066, 7.8517], [-4.3736, -0.9889, 6.9063], [-10.4887, -1.0216, 16.9295], [-5.3466, 5.0066, 12.6573], [-7.8359, -0.9985, 16.3486], [-7.9843, 5.0066, 13.2204], [-8.7545, -3.004, 18.0013], [-7.0269, 7.0133, 11.5742], [-6.148, -3.004, 15.2752], [-9.643, 7.0099, 14.291], [-10.4887, -4.9867, 16.9297], [-5.3341, 0.9934, 12.6533], [-7.8359, 3.0011, 8.9569], [-7.9686, 0.9967, 13.2133], [-8.7851, 1.0078, 10.6065], [-7.0268, 2.9999, 11.5742], [-6.1389, 0.9921, 7.8813], [-9.6433, 3.0034, 14.2908], [-10.45, 3.0045, 16.9089], [-5.3342, 1.0092, 5.2615], [-7.8161, 3.0048, 16.3573], [-7.9686, -7.0048, 13.2132], [-8.7851, 0.9949, 17.9982], [-7.0206, -5.0045, 11.5733], [-6.1388, 1.0106, 15.2732], [-9.663, -5.0147, 14.2926], [-10.4499, -1.0018, 9.5171], [-5.3258, -3.004, 12.6264], [-7.816, -1.0023, 8.9656], [-7.9813, -3.004, 13.2431], [-8.7917, -3.0041, 10.6257], [-7.0206, -1.0036, 11.5733], [-6.1259, -3.0041, 7.8737], [-9.6631, -0.9934, 14.2926]]}}, {"defect": "Ru on Si's site", "stoichiometric": {"effective formation energy, eV": {"r²SCAN": 1.06, "PBEsol": 1.04, "RPBE": 1.0}, "log10 of its share of the sites at 400 °C": {"r²SCAN": -7.5, "PBEsol": -7.3, "RPBE": -7.1}}, "0.2 at.% more Ru": {"effective formation energy, eV": {"r²SCAN": 0.0, "PBEsol": 0.0, "RPBE": 0.0}, "log10 of its share of the sites at 400 °C": {"r²SCAN": -2.7, "PBEsol": -2.7, "RPBE": -2.7}}, "0.2 at.% more Si": {"effective formation energy, eV": {"r²SCAN": 2.12, "PBEsol": 2.07, "RPBE": 2.0}, "log10 of its share of the sites at 400 °C": {"r²SCAN": -12.3, "PBEsol": -12.0, "RPBE": -11.5}}, "r²SCAN relaxation volume": 3.1, "in r²SCAN": {"parts": [{"part": "Ru on Si's site", "neighbours": {"Ru": "1 at 2.46, 1 at 2.48, 2 at 2.50, 2 at 2.54, 1 at 2.62, 2 at 2.64, 1 at 2.87"}, "Bader charge": 0.08, "Bader volume": 12.9}]}, "structure": {"elements, in order": "Si31Ru65", "positions": [[-4.236, -0.9747, 11.8315], [-3.7156, -3.004, 8.1298], [-1.6037, -1.0033, 14.0635], [-1.0422, 1.0443, 10.3618], [-4.2048, 2.9977, 11.8197], [-3.6931, 1.0095, 8.1247], [-1.5499, -5.004, 6.6597], [-1.0422, 0.9583, 2.9698], [-4.2358, -5.0334, 11.8314], [-3.6933, 0.9931, 15.5163], [-1.6036, 3.0057, 6.6721], [-1.0814, 5.0068, 10.3396], [-4.2049, -0.995, 4.4281], [-3.7225, 5.0067, 8.1476], [-1.5501, -1.0038, 6.6598], [-6.3339, 5.0066, 10.3792], [-9.5086, -1.0252, 19.188], [-8.9243, -3.0039, 15.5079], [-6.8114, -1.0063, 6.6569], [-6.3202, 1.0069, 10.3742], [-9.5086, 3.0279, 11.7964], [-8.9438, 0.9931, 8.0955], [-6.8115, 3.0089, 14.0489], [-6.3202, 0.9958, 17.7659], [-9.4695, -5.0093, 11.7966], [-8.9439, 1.0097, 15.4874], [-6.8384, -5.0079, 14.0554], [-6.3069, -3.0041, 10.3829], [-9.4695, -0.9988, 11.7966], [-8.9435, 5.0067, 15.5028], [-6.8383, -1.0002, 14.0553], [-5.1815, -1.0003, 9.5273], [-0.1158, 5.0067, 5.29], [-2.49, -1.1088, 9.0233], [-2.7389, -3.0042, 13.2476], [-3.5882, -3.004, 10.6468], [-1.7501, -0.9536, 11.5631], [-0.8281, -3.0039, 7.8199], [-4.3846, -1.0035, 14.3078], [-5.1923, 3.0051, 9.5305], [-0.0744, 0.9944, 12.6543], [-2.5532, 3.0176, 8.9689], [-2.7072, 1.0258, 13.232], [-3.4955, 0.9929, 10.5805], [-1.7574, 3.0119, 11.5741], [-0.8896, 1.0032, 7.8768], [-4.3563, 3.0026, 14.3318], [-5.1814, -5.0078, 9.527], [-0.0745, 1.0083, 5.2625], [-2.4901, -4.8993, 9.023], [-2.7072, 0.9769, 5.8402], [-3.4954, -7.0011, 10.5803], [-1.7502, 2.9563, 4.1712], [-0.8896, -7.0114, 7.8763], [-4.3846, 3.0063, 6.916], [-5.1922, -1.0025, 16.9223], [-0.0704, -3.004, 5.2076], [-2.5531, 6.9959, 8.9687], [-2.7045, -3.004, 5.8317], [-3.5217, 5.0068, 10.6192], [-1.7575, -1.0092, 4.1823], [-0.8744, 5.0067, 7.858], [-4.3562, -0.9999, 6.9403], [-10.4239, -0.9319, 16.8727], [-5.3439, 5.0068, 12.6663], [-7.8142, -0.9817, 16.3463], [-7.9856, 5.0066, 13.2186], [-8.8145, -3.0042, 17.9902], [-7.0448, 6.9986, 11.569], [-6.1697, -3.004, 15.2917], [-9.6642, 7.0093, 14.2943], [-10.4241, -5.0764, 16.8726], [-5.3367, 1.0243, 12.6636], [-7.8142, 2.9844, 8.9545], [-7.9683, 1.0125, 13.2037], [-8.7803, 1.0022, 10.6068], [-7.0448, 3.0146, 11.5691], [-6.1443, 0.9984, 7.8803], [-9.664, 3.004, 14.2944], [-10.4444, 3.0242, 16.9011], [-5.3367, 0.9784, 5.2718], [-7.8157, 2.9954, 16.345], [-7.9682, -7.0206, 13.2037], [-8.7801, 1.0005, 17.9986], [-7.0133, -5.0157, 11.5731], [-6.1445, 1.0043, 15.272], [-9.6249, -5.0142, 14.2696], [-10.4444, -1.0216, 9.5092], [-5.3547, -3.004, 12.6859], [-7.8158, -0.9927, 8.9531], [-7.9796, -3.0041, 13.2091], [-8.7397, -3.004, 10.5889], [-7.0134, -0.9923, 11.5731], [-6.1567, -3.004, 7.8871], [-9.625, -0.9937, 14.2695], [-1.1348, -3.004, 10.2644]]}}, {"defect": "Si on Ru's site", "stoichiometric": {"effective formation energy, eV": {"r²SCAN": 1.06, "PBEsol": 1.04, "RPBE": 1.0}, "log10 of its share of the sites at 400 °C": {"r²SCAN": -7.5, "PBEsol": -7.3, "RPBE": -7.1}}, "0.2 at.% more Ru": {"effective formation energy, eV": {"r²SCAN": 2.12, "PBEsol": 2.07, "RPBE": 2.0}, "log10 of its share of the sites at 400 °C": {"r²SCAN": -12.3, "PBEsol": -12.0, "RPBE": -11.5}}, "0.2 at.% more Si": {"effective formation energy, eV": {"r²SCAN": 0.0, "PBEsol": 0.0, "RPBE": 0.0}, "log10 of its share of the sites at 400 °C": {"r²SCAN": -2.7, "PBEsol": -2.7, "RPBE": -2.7}}, "r²SCAN relaxation volume": -0.3, "in r²SCAN": {"parts": [{"part": "Si on Ru's site", "site's multiplicity and symmetry": "4, .m.", "neighbours": {"Ru": "2 at 2.51, 1 at 2.53, 1 at 2.58, 1 at 2.69, 2 at 2.73, 1 at 2.84", "Si": "2 at 2.68, 1 at 2.77, 2 at 2.87, 1 at 3.10"}, "Bader charge": 0.48, "Bader volume": 11.4}]}, "structure": {"elements, in order": "Si33Ru63", "positions": [[-1.1139, -2.9967, 10.3497], [-4.2144, -1.0013, 11.9124], [-3.5705, -3.0456, 8.0239], [-1.5763, -1.0013, 14.0387], [-1.114, 0.9941, 10.3497], [-4.2212, 2.9781, 11.7964], [-3.5705, 1.043, 8.024], [-1.56, -5.0114, 6.6495], [-1.0501, 1.0082, 2.9685], [-4.2212, -4.9807, 11.7964], [-3.6828, 1.0034, 15.4927], [-1.56, 3.0089, 6.6495], [-1.05, 4.9999, 10.3603], [-4.1951, -1.0013, 4.4296], [-3.6828, 5.0047, 8.1009], [-1.5497, -1.0013, 6.6337], [-6.3225, 5.0273, 10.3806], [-9.4736, -1.0014, 19.2026], [-8.9493, -3.0036, 15.519], [-6.8065, -1.0013, 6.6884], [-6.3689, 1.0942, 10.4232], [-9.4837, 3.0022, 11.8041], [-8.9845, 1.0009, 8.1329], [-6.8335, 3.0399, 14.1126], [-6.3224, 0.9808, 17.7724], [-9.4838, -5.0048, 11.8042], [-8.9493, 1.001, 15.519], [-6.8335, -5.0425, 14.1126], [-6.3689, -3.0967, 10.4232], [-9.3902, -1.0013, 11.8369], [-8.9844, 5.0072, 15.5246], [-6.8741, -1.0013, 14.0486], [-5.1266, -1.0015, 9.2991], [-0.0813, 5.0132, 5.2546], [-2.5752, -1.0013, 8.9252], [-2.7197, -2.9978, 13.1912], [-3.6344, -2.9362, 10.5264], [-1.7962, -1.0013, 11.5458], [-0.8816, -3.0068, 7.8659], [-4.4104, -1.0013, 14.3318], [-5.1882, 3.0647, 9.5223], [-0.0812, 0.9949, 12.6463], [-2.5534, 3.019, 8.9563], [-2.7197, 0.9952, 13.1912], [-3.6345, 0.9337, 10.5264], [-1.7783, 2.9855, 11.5531], [-0.8817, 1.0042, 7.8659], [-4.396, 2.9964, 14.2855], [-5.1882, -5.0672, 9.5223], [-0.0759, 1.0115, 5.2591], [-2.5534, -5.0215, 8.9563], [-2.69, 1.0052, 5.7837], [-3.5129, -7.0146, 10.6067], [-1.7784, 3.0227, 4.1613], [-0.8957, -7.0092, 7.8655], [-4.396, 3.0118, 6.8937], [-5.1893, -1.0013, 16.9265], [-0.0758, -3.0141, 5.2591], [-2.5537, 7.0094, 8.9563], [-2.6899, -3.0078, 5.7837], [-3.5129, 5.012, 10.6068], [-1.7429, -1.0013, 4.1598], [-0.8956, 5.0066, 7.8654], [-4.3606, -1.0013, 6.8863], [-10.4713, -1.0013, 16.9114], [-5.3289, 5.0007, 12.6666], [-7.8268, -1.0013, 16.3693], [-7.9468, 5.03, 13.2754], [-8.7705, -3.0075, 18.0121], [-7.0213, 7.0095, 11.5957], [-6.1553, -2.9969, 15.2708], [-9.6692, 7.0095, 14.2966], [-10.4578, -4.9988, 16.9062], [-5.3599, 0.9994, 12.6674], [-7.8218, 2.9996, 8.9784], [-7.9722, 1.0043, 13.2163], [-8.7825, 0.9955, 10.602], [-7.0301, 3.0462, 11.6151], [-6.0244, 0.9638, 8.014], [-9.6386, 3.0019, 14.2937], [-10.4577, 2.9962, 16.9062], [-5.3289, 1.0075, 5.2748], [-7.8218, 3.0085, 16.3702], [-7.9468, -7.0326, 13.2754], [-8.7705, 1.0048, 18.0122], [-7.0301, -5.0488, 11.6151], [-6.1553, 0.9943, 15.2708], [-9.6386, -5.0045, 14.2937], [-10.4315, -1.0013, 9.5248], [-5.3599, -3.002, 12.6674], [-7.792, -1.0013, 8.9537], [-7.9722, -3.0069, 13.2163], [-8.7825, -2.9981, 10.602], [-6.9266, -1.0013, 11.5001], [-6.0245, -2.9663, 8.0139], [-9.6429, -1.0013, 14.3008]]}}, {"defect": "Si on Ru's site", "stoichiometric": {"effective formation energy, eV": {"r²SCAN": 1.22, "PBEsol": 1.28, "RPBE": 1.17}, "log10 of its share of the sites at 400 °C": {"r²SCAN": -9.6, "PBEsol": -10.0, "RPBE": -9.2}}, "0.2 at.% more Ru": {"effective formation energy, eV": {"r²SCAN": 2.28, "PBEsol": 2.32, "RPBE": 2.17}, "log10 of its share of the sites at 400 °C": {"r²SCAN": -14.4, "PBEsol": -14.6, "RPBE": -13.6}}, "0.2 at.% more Si": {"effective formation energy, eV": {"r²SCAN": 0.16, "PBEsol": 0.24, "RPBE": 0.17}, "log10 of its share of the sites at 400 °C": {"r²SCAN": -4.7, "PBEsol": -5.4, "RPBE": -4.8}}, "r²SCAN relaxation volume": 0.9, "in r²SCAN": {"parts": [{"part": "Si on Ru's site", "site's multiplicity and symmetry": "4, .m.", "neighbours": {"Si": "1 at 2.50, 2 at 2.59, 1 at 2.64", "Ru": "1 at 2.57, 3 at 2.63, 2 at 2.66, 2 at 2.89"}, "Bader charge": 0.26, "Bader volume": 12.1}]}}, {"defect": "Ru on Si's site and Si interstitial, which the Ru interstitial can turn into", "stoichiometric": {"effective formation energy, eV": {"r²SCAN": 3.54, "PBEsol": 3.64, "RPBE": 3.3}, "log10 of its share of the sites at 400 °C": {"r²SCAN": -23.7, "PBEsol": -24.4, "RPBE": -21.9}}, "0.2 at.% more Ru": {"effective formation energy, eV": {"r²SCAN": 3.19, "PBEsol": 3.29, "RPBE": 2.97}, "log10 of its share of the sites at 400 °C": {"r²SCAN": -22.1, "PBEsol": -22.9, "RPBE": -20.4}}, "0.2 at.% more Si": {"effective formation energy, eV": {"r²SCAN": 3.9, "PBEsol": 3.98, "RPBE": 3.63}, "log10 of its share of the sites at 400 °C": {"r²SCAN": -25.3, "PBEsol": -26.0, "RPBE": -23.4}}, "r²SCAN relaxation volume": 20.2, "in r²SCAN": {"parts": [{"part": "Ru on Si's site", "neighbours": {"Si": "1 at 2.44", "Ru": "1 at 2.46, 2 at 2.53, 2 at 2.56, 2 at 2.66, 2 at 2.69, 1 at 2.83"}, "Bader charge": 0.01, "Bader volume": 13.0}, {"part": "Si interstitial", "neighbours": {"Ru": "1 at 2.17, 1 at 2.21, 2 at 2.38, 1 at 2.44, 1 at 2.52, 1 at 2.66", "Si": "1 at 2.68, 1 at 2.69"}, "Bader charge": 1.33, "Bader volume": 7.6}], "dumbbell": "Si and Ru share Ru's site, 2.17 Å apart along about ⟨001⟩.", "the parts' distances from each other, from an antisite's lattice site": [2.41], "other atoms far off any site, with that distance": [["Ru", 1.15], ["Si", 0.65]]}, "structure": {"elements, in order": "Si32Ru65", "positions": [[-4.2783, -0.9104, 11.798], [-3.6007, -3.004, 7.942], [-1.444, -0.9363, 14.0647], [-1.0721, 1.0438, 10.3273], [-4.1914, 2.9965, 11.8321], [-3.7029, 1.0208, 8.1157], [-1.5478, -5.0101, 6.6366], [-1.0746, 0.9637, 2.9389], [-4.279, -5.0979, 11.7996], [-3.7023, 0.9808, 15.5074], [-1.4401, 2.936, 6.6746], [-1.0457, 5.0071, 10.4374], [-4.192, -0.9941, 4.44], [-4.2024, 5.0063, 8.5066], [-1.547, -0.9984, 6.6363], [-6.4039, 5.0067, 10.4066], [-9.5449, -1.0481, 19.2002], [-8.9598, -3.0037, 15.4873], [-6.7967, -1.013, 6.6772], [-6.349, 1.0185, 10.3963], [-9.5448, 3.0518, 11.8081], [-8.9656, 0.989, 8.1243], [-6.7958, 3.0157, 14.0684], [-6.3492, 0.9834, 17.7878], [-9.4578, -4.9937, 11.808], [-8.9641, 1.0136, 15.5154], [-6.9084, -5.0201, 14.0535], [-6.3785, -3.0042, 10.3947], [-9.4579, -1.0136, 11.8078], [-8.6118, 5.0068, 15.4401], [-6.9074, -0.9886, 14.053], [-2.6419, -2.9957, 12.1824], [-5.1867, -0.9094, 9.5131], [-0.1869, 5.0076, 5.3633], [-2.4886, -1.0807, 8.9794], [-2.5893, -3.0076, 14.3554], [-3.8513, -3.006, 10.3278], [-1.7526, -0.8791, 11.5532], [-0.8469, -3.004, 7.8105], [-4.4684, -1.0009, 14.3041], [-5.2152, 3.0218, 9.5549], [-0.0763, 0.987, 12.6584], [-2.5475, 3.0486, 8.9262], [-2.7236, 0.9964, 13.234], [-3.5076, 1.0335, 10.5613], [-1.7411, 2.9954, 11.5617], [-0.8767, 0.9752, 7.8773], [-4.3596, 2.9864, 14.3107], [-5.1866, -5.1006, 9.5128], [-0.0769, 1.0183, 5.2657], [-2.4888, -4.9277, 8.9794], [-2.7241, 1.0054, 5.8423], [-3.5082, -7.0423, 10.5612], [-1.7579, 2.8887, 4.1657], [-0.8784, -6.9849, 7.8778], [-4.4705, 3.0023, 6.9133], [-5.215, -1.0195, 16.9458], [-0.0466, -3.0039, 5.2367], [-2.5478, 6.9617, 8.9253], [-2.6719, -3.0039, 5.7932], [-3.4707, 5.0066, 10.6817], [-1.7416, -0.992, 4.1701], [-0.4738, 5.0072, 8.1506], [-4.3605, -0.9842, 6.9187], [-10.4334, -0.9352, 16.8824], [-5.3429, 5.0066, 12.6607], [-7.8432, -0.9515, 16.3704], [-7.9536, 5.0072, 13.181], [-8.8757, -3.0039, 17.9837], [-7.0756, 6.9967, 11.5877], [-6.3943, -3.004, 15.2972], [-9.576, 6.9946, 14.3026], [-10.4343, -5.073, 16.8832], [-5.361, 1.0366, 12.6728], [-7.8439, 2.9547, 8.979], [-7.9803, 1.0149, 13.2192], [-8.775, 1.0169, 10.6498], [-7.0756, 3.0167, 11.5883], [-6.1471, 1.0283, 7.879], [-9.5738, 3.0195, 14.3023], [-10.4019, 2.9333, 16.9168], [-5.3616, 0.9652, 5.2814], [-7.7736, 2.9445, 16.3778], [-7.9806, -7.0234, 13.2199], [-8.7755, 0.9862, 18.0419], [-7.0007, -5.0046, 11.5842], [-6.1466, 0.9737, 15.2695], [-9.6241, -5.0171, 14.2734], [-10.4036, -0.9283, 9.5262], [-5.2467, -3.0043, 12.7052], [-7.7747, -0.9422, 8.9859], [-7.9737, -3.0045, 13.1386], [-8.8059, -3.0037, 10.5035], [-7.0011, -1.0039, 11.5843], [-6.0895, -3.0041, 7.9219], [-9.6233, -0.9908, 14.2721], [-1.1549, -3.0035, 10.2477]]}}, {"defect": "Ru interstitial", "stoichiometric": {"effective formation energy, eV": {"r²SCAN": 4.26, "PBEsol": 4.45, "RPBE": 3.99}, "log10 of its share of the sites at 400 °C": {"r²SCAN": -28.0, "PBEsol": -29.4, "RPBE": -25.9}}, "0.2 at.% more Ru": {"effective formation energy, eV": {"r²SCAN": 3.91, "PBEsol": 4.11, "RPBE": 3.66}, "log10 of its share of the sites at 400 °C": {"r²SCAN": -26.4, "PBEsol": -27.9, "RPBE": -24.5}}, "0.2 at.% more Si": {"effective formation energy, eV": {"r²SCAN": 4.62, "PBEsol": 4.8, "RPBE": 4.32}, "log10 of its share of the sites at 400 °C": {"r²SCAN": -29.6, "PBEsol": -30.9, "RPBE": -27.4}}, "r²SCAN relaxation volume": 21.5, "in r²SCAN": {"parts": [{"part": "Ru interstitial", "neighbours": {"Si": "1 at 2.19, 1 at 2.43, 1 at 2.63", "Ru": "1 at 2.27, 1 at 2.36, 1 at 2.47"}, "Bader charge": -0.64, "Bader volume": 14.4}], "dumbbell": "Ru and Ru share Ru's site, 2.27 Å apart along about ⟨010⟩.", "other atoms far off any site, with that distance": [["Ru", 1.15]]}}, {"defect": "Si interstitial", "stoichiometric": {"effective formation energy, eV": {"r²SCAN": 2.96, "PBEsol": 3.13, "RPBE": 2.81}, "log10 of its share of the sites at 400 °C": {"r²SCAN": -20.4, "PBEsol": -21.6, "RPBE": -19.2}}, "0.2 at.% more Ru": {"effective formation energy, eV": {"r²SCAN": 3.67, "PBEsol": 3.82, "RPBE": 3.48}, "log10 of its share of the sites at 400 °C": {"r²SCAN": -23.6, "PBEsol": -24.7, "RPBE": -22.1}}, "0.2 at.% more Si": {"effective formation energy, eV": {"r²SCAN": 2.26, "PBEsol": 2.44, "RPBE": 2.14}, "log10 of its share of the sites at 400 °C": {"r²SCAN": -17.2, "PBEsol": -18.5, "RPBE": -16.3}}, "r²SCAN relaxation volume": 17.6, "in r²SCAN": {"parts": [{"part": "Si interstitial", "neighbours": {"Ru": "1 at 2.15, 1 at 2.20, 2 at 2.34, 1 at 2.52, 1 at 2.62", "Si": "1 at 2.54, 2 at 2.69"}, "Bader charge": 1.51, "Bader volume": 7.2}], "dumbbell": "Si and Ru share Ru's site, 2.15 Å apart along about ⟨001⟩.", "other atoms far off any site, with that distance": [["Ru", 1.24], ["Si", 0.67]]}, "structure": {"elements, in order": "Si33Ru64", "positions": [[-1.0144, -3.004, 10.336], [-4.2755, -0.9405, 11.7708], [-3.6133, -3.004, 7.9582], [-1.4319, -0.9378, 14.027], [-1.109, 0.9948, 10.3177], [-4.1967, 3.0016, 11.8262], [-3.6889, 1.0182, 8.09], [-1.5624, -5.0127, 6.6473], [-1.1094, 1.0087, 2.9265], [-4.2756, -5.0675, 11.7709], [-3.6887, 0.9844, 15.4817], [-1.4314, 2.9398, 6.6357], [-1.0168, 5.0067, 10.4874], [-4.1967, -0.9989, 4.4344], [-4.2125, 5.0067, 8.5246], [-1.5621, -0.9954, 6.6471], [-6.3862, 5.0067, 10.4159], [-9.4973, -1.0359, 19.2065], [-8.9701, -3.0039, 15.4841], [-6.8346, -0.998, 6.6869], [-6.3295, 0.9956, 10.3899], [-9.4973, 3.0388, 11.8147], [-8.9753, 0.9984, 8.15], [-6.8344, 3.0008, 14.0787], [-6.3295, 1.0071, 17.7816], [-9.4556, -4.9924, 11.8227], [-8.9751, 1.0043, 15.5416], [-6.8956, -5.0204, 14.0629], [-6.302, -3.004, 10.3944], [-9.4555, -1.0156, 11.8227], [-8.6023, 5.0067, 15.4432], [-6.8955, -0.9877, 14.0629], [-2.6303, -3.0027, 12.2944], [-5.195, -0.9514, 9.4991], [-0.1491, 5.007, 5.353], [-2.5661, -0.9636, 8.9103], [-2.547, -3.0046, 14.4475], [-1.7896, -0.9641, 11.5256], [-0.8825, -3.004, 7.8852], [-4.4525, -1.0099, 14.3133], [-5.21, 3.0206, 9.5502], [-0.0805, 0.9641, 12.6388], [-2.5394, 3.0156, 8.9407], [-2.7253, 0.9735, 13.207], [-3.5353, 1.0341, 10.5771], [-1.7379, 2.9792, 11.5668], [-0.8676, 0.987, 7.8608], [-4.3956, 2.9927, 14.278], [-5.1951, -5.0566, 9.4991], [-0.0805, 1.0388, 5.2469], [-2.5662, -5.0444, 8.9105], [-2.7254, 1.0288, 5.8152], [-3.5354, -7.0422, 10.577], [-1.7903, 2.9678, 4.1348], [-0.8679, -6.9953, 7.8608], [-4.4527, 3.0123, 6.9215], [-5.2099, -1.0179, 16.942], [-0.0445, -3.004, 5.2912], [-2.5394, 6.9973, 8.9404], [-2.67, -3.004, 5.8091], [-3.4479, 5.0067, 10.6827], [-1.7379, -0.9764, 4.1748], [-0.4489, 5.0069, 8.2135], [-4.3958, -0.99, 6.8862], [-10.4547, -0.9935, 16.9066], [-5.3345, 5.0067, 12.659], [-7.845, -0.9623, 16.3782], [-7.9457, 5.0068, 13.1697], [-8.8226, -3.004, 17.9857], [-7.0392, 7.0169, 11.5939], [-6.3922, -3.0041, 15.2946], [-9.5643, 6.995, 14.3127], [-10.455, -5.0146, 16.9069], [-5.3605, 1.0041, 12.6734], [-7.8451, 2.9651, 8.9864], [-7.9837, 0.9968, 13.2342], [-8.7518, 1.0133, 10.6549], [-7.0392, 2.9966, 11.594], [-6.1352, 1.0277, 7.8832], [-9.5642, 3.0186, 14.3125], [-10.4092, 2.902, 16.9345], [-5.3606, 0.9986, 5.2816], [-7.7818, 2.9423, 16.3868], [-7.9838, -7.0049, 13.2342], [-8.7519, 0.9895, 18.0467], [-6.9976, -4.9844, 11.5861], [-6.135, 0.975, 15.2749], [-9.6449, -5.014, 14.2983], [-10.4095, -0.8989, 9.5429], [-5.2194, -3.004, 12.7001], [-7.7818, -0.9397, 8.995], [-7.9679, -3.0041, 13.147], [-8.8098, -3.004, 10.5137], [-6.9976, -1.0237, 11.5862], [-6.1057, -3.004, 7.8954], [-9.6447, -0.994, 14.298], [-3.6713, -3.0041, 10.3583]]}}], "run_times": ["r²SCAN relaxation of the crystal, and its stresses in each functional, in our DFT code (12 atoms): 157 s on 16 vCPUs (AMD EPYC).", "r²SCAN relaxation in our DFT code, 13 runs (95 to 97 atoms): 36 to 214 s each on 16 vCPUs (AMD EPYC).", "r²SCAN single point, with a search for lower electronic states, in our DFT code (96 atoms): 436 s on 16 vCPUs (AMD EPYC).", "PBEsol single point, with a search for lower electronic states, in our DFT code (96 atoms): 213 s on 16 vCPUs (AMD EPYC).", "RPBE single point, with a search for lower electronic states, in our DFT code (96 atoms): 205 s on 16 vCPUs (AMD EPYC).", "r²SCAN vibrations in our DFT code, 8 runs (95 to 97 atoms): 33 to 567 s each on one H200.", "search for forms on a learned potential, 6 runs (95 to 97 atoms): 37 to 224 s each on 16 vCPUs (AMD EPYC, Intel Xeon).", "r²SCAN single points on proposed structures in our DFT code, 6 runs (95 to 97 atoms): 58 to 412 s each on 16 vCPUs (AMD EPYC, Intel Xeon).", "r²SCAN single point, with a search for lower electronic states, in our DFT code, 9 runs (95 to 97 atoms): 20 to 38 s each on one H200.", "PBEsol single point, with a search for lower electronic states, in our DFT code, 9 runs (95 to 97 atoms): 13 to 26 s each on one H200.", "RPBE single point, with a search for lower electronic states, in our DFT code, 9 runs (95 to 97 atoms): 13 to 22 s each on one H200."]}